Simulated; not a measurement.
{"material": "Fm-3m NbN(100) on R3m MoS₂(0001)", "family": "metals on semiconductors and insulators", "design": {"substrate": "MoS2 R3m", "film": "NbN", "fit": 1}, "method": "One abrupt interface between two stoichiometric slabs in vacuum, at 0 K, with the film strained to the substrate. Indices are on the axes of each space group's standard setting. Each crystal was relaxed beforehand in r²SCAN+rVV10 in VASP. The learned potential PET-MAD ranked its faces and endings, and with D3 chose the arrangement, and but for magnetic metals and some other magnets set the film's thinning and inner displacements and each slab's far face, which DFT holds as they are. r²SCAN+rVV10 in our DFT code (PAW, 480 eV, dipole correction) relaxed up to 6 Å on each side of the interface, and the same atoms of each slab alone, for up to three pairs of endings. The values are those of the pair with the highest work of separation less the cost of its two cuts, which is the potential's less what the bare slabs gain in DFT. Band edges are those of the unstrained bulk crystals in HSE06, plus any spin–orbit shift from r²SCAN in VASP, lined up by the atoms' potentials in each slab's middle, and followed to the interface along any field there.", "check_against_measurements": {"summary": "The barriers were compared with published measurements on 249 pairs, whatever face was measured and with a pair's two barriers related by its measured gap, and were 0.45 eV off for electrons and 0.53 for holes (root mean square), with the largest misses on wide gaps. Their differences between two substrates under one metal beat predicting none, though for electrons only narrowly without the gaps of over 5 eV, but those between two metals on one substrate didn't: they were 0.44 eV off against 0.38, though 70% of those measured at 0.2 eV or more had the right sign. The works were compared with those of 62 pairs, mostly from liquid drops on ceramics or glass and then raised by 28% (the median by which the solid metals' calculated surface energies exceed their liquids' measured surface tensions), and were 0.76 J/m² too high on average, most of all on nitrides, SiC and diamond, and their differences were worse than predicting none (1.04 against 0.54 J/m²). The dipole is unchecked. Where two metals' barriers were calculated to differ by 0.65 eV or more, the measured difference was typically a third of that, so a ranking of metals is the calculation's, and may not hold in real contacts. The 25 electron barriers that were calculated at 0.6 eV or less, with 1.5 eV or more for holes, were 0.5 eV too low on average. About a fifth of the library was added after this comparison: most of its magnets, ordered alloys and semimetals, every crystal of over 24 atoms, and those with Pr, Nd or a noble gas. Eleven electron barriers with those metals, seven of them Cr's, were then 0.77 eV off, or 0.43 without Cr on BN, which was 2.2 eV too low. Three more were stopped unfinished.", "properties": {"electron barrier": {"bar": "missed, with an error in a change of substrate of 0.63 eV, against a bar of 0.40 and 1.31 for predicting no change", "least_change_taken_as_resolved": "0.65 eV"}, "hole barrier": {"bar": "missed, with an error in a change of substrate of 0.80 eV, against a bar of 0.40 and 1.71 for predicting no change", "least_change_taken_as_resolved": "0.8 eV"}}, "failed": {"a barrier's change between two metals on one substrate": "an error of 0.44 eV, against a bar of 0.40 and 0.38 for predicting no change", "work of separation": "an error in a change of 1.04 J/m², against a bar of 0.45 and 0.54 for predicting no change"}}, "known_limit": "Against measurements of liquid metals on crystals with a gap, this method's works of separation did worse than predicting no change. They are those of ideal, clean faces, and can be many times the measured ones, above all on diamond, SiC and nitrides. Our DFT code often warns that a k-mesh, which is shifted off Γ, lacks the crystal's symmetry. For 107 bulk crystals with that warning, the HSE06 gaps were within 0.1 eV of VASP's. Its effect on the slabs is untested.", "warnings": ["Nothing tests how far the two crystals would react in time, or whether this interface could be grown. Other faces, endings or oxygen contents can give very different values."], "substrate": {"formula": "MoS2", "space_group": "R3m", "lattice_lengths_A": [3.178, 3.178, 18.608], "face": "(0001)", "cells_in_the_ending": 1, "outer_planes_before_relaxing": "S, Mo at 1.6 Å", "on_the_relaxed_bare_face": "each element's outermost atom lies at a depth of 0.0 Å for S and 1.6 Å for Mo", "hse06_gap_eV": 1.41, "r2scan_rvv10_gap_without_spin_orbit_coupling_eV": 1.02, "spin_orbit_coupling_included": true, "bare_ionisation_energy_eV": 5.74, "bare_electron_affinity_eV": 4.33}, "film": {"formula": "NbN", "space_group": "Fm-3m", "lattice_lengths_A": [4.404, 4.404, 4.404], "face": "(100)", "cells_in_the_ending": 1, "outer_planes_before_relaxing": "NbN, NbN at 2.2 Å", "on_the_relaxed_bare_face": "each element's outermost atom lies at a depth of 0.0 Å for N and 0.3 Å for Nb", "note": "The lattice lengths are the unstrained crystal's, and the bare levels the strained film's.", "bare_work_function_eV": 3.22}, "fit": "7 cells of NbN(100) on 8 of MoS₂(0001), with [011] along [1-210], in 70.0 Å² and 180 atoms; the film is strained by +2.0% and +1.0% in the plane and −0.3% along its normal", "values": {"electron_barrier_eV": 0.34, "hole_barrier_eV": 1.07, "work_of_separation_J_per_m2": 0.89, "shortest_distance_across_A": 2.68, "interface_dipole_eV": -1.45}, "standard_errors": {}, "definitions": {"electron_barrier_eV": "The substrate's conduction edge less the Fermi level.", "hole_barrier_eV": "The Fermi level less the substrate's valence edge.", "work_of_separation_J_per_m2": "The energy to part the interface into two relaxed slabs, with the film still strained.", "shortest_distance_across_A": "The shortest distance between an atom of the substrate and one of the film.", "interface_dipole_eV": "How far joining raises the film's levels against the substrate's, from where a common vacuum level puts them."}, "search": ["the learned potential PET-MAD, with D3's dispersion, relaxed 32 placings, and has a work of separation of 0.90 J/m² for this one", "MoS₂ ends, before relaxing and in one cell of its face, in S, Mo at 1.6 Å", "NbN ends, before relaxing and in one cell of its face, in NbN, NbN at 2.2 Å"], "other_endings": [], "bonding": "shortest distance across 2.68 Å (Nb–S, the film's atom first); contacts within 1.17 times their covalent radii and 0.7 Å of both atoms' shortest: Nb–S 7.1 per nm² at 2.68–2.88 Å", "structure": {"cell_A": [[3.178, 0.0, 0.0], [0.0, 22.015, 0.0], [0.0, 0.0, 50.4]], "symbols": "S Mo S S Mo S S Mo S S Mo S S Mo S S Mo S S Mo S S Mo S S Mo S S Mo S S Mo S S Mo S S Mo S S Mo S S Mo S S Mo S S Mo S S Mo S S Mo S S Mo S S Mo S S Mo S S Mo S S Mo S S Mo S S Mo S S Mo S S Mo S S Mo S S Mo S S Mo S S Mo S Nb N Nb N Nb N Nb N Nb N Nb N Nb N Nb N Nb N Nb N Nb N Nb N Nb N Nb N Nb N Nb N Nb N Nb N Nb N Nb N Nb N Nb N Nb N Nb N Nb N Nb N Nb N Nb N Nb N Nb N Nb N Nb N Nb N Nb N Nb N Nb N Nb N Nb N Nb N Nb N Nb N Nb N", "substrate_atoms": 96, "positions_from_the_learned_potential_A": [[1.59, 0.93, 7.47], [1.59, 2.76, 9.02], [1.59, 0.93, 10.58], [3.18, 0.0, 13.61], [3.18, 1.83, 15.16], [0.0, 0.0, 16.72], [-0.0, 1.83, 19.81], [1.59, 0.92, 21.37], [0.0, 1.83, 22.92], [1.61, 0.89, 25.73], [1.6, 2.75, 27.24], [1.64, 0.99, 28.82], [3.18, 3.68, 7.47], [3.18, 5.51, 9.02], [3.18, 3.68, 10.58], [1.59, 2.75, 13.61], [1.59, 4.59, 15.16], [1.59, 2.75, 16.72], [1.59, 4.59, 19.81], [3.18, 3.67, 21.37], [1.59, 4.59, 22.92], [0.01, 3.71, 25.71], [0.02, 5.47, 27.37], [3.17, 3.59, 28.82], [1.59, 6.43, 7.47], [1.59, 8.26, 9.02], [1.59, 6.43, 10.58], [3.18, 5.5, 13.61], [3.18, 7.34, 15.16], [0.0, 5.5, 16.72], [-0.0, 7.34, 19.81], [1.59, 6.42, 21.37], [0.0, 7.34, 22.92], [1.6, 6.49, 25.87], [1.55, 8.19, 27.58], [1.63, 6.24, 28.98], [3.18, 9.18, 7.47], [3.18, 11.02, 9.02], [3.18, 9.18, 10.58], [1.59, 8.26, 13.61], [1.59, 10.09, 15.16], [1.59, 8.26, 16.72], [1.59, 10.09, 19.81], [3.18, 9.17, 21.37], [1.59, 10.09, 22.92], [3.15, 9.21, 26.07], [0.03, 10.96, 27.74], [3.1, 9.02, 29.19], [1.59, 11.93, 7.47], [1.59, 13.77, 9.02], [1.59, 11.93, 10.58], [3.18, 11.01, 13.61], [3.18, 12.84, 15.16], [0.0, 11.01, 16.72], [-0.0, 12.84, 19.81], [1.59, 11.92, 21.37], [0.0, 12.84, 22.92], [1.61, 11.93, 26.2], [1.54, 13.76, 27.77], [1.67, 11.87, 29.32], [3.18, 14.69, 7.47], [3.18, 16.52, 9.02], [3.18, 14.69, 10.58], [1.59, 13.76, 13.61], [1.59, 15.59, 15.16], [1.59, 13.76, 16.72], [1.59, 15.59, 19.81], [3.18, 14.68, 21.37], [1.59, 15.59, 22.92], [3.14, 14.67, 26.21], [0.03, 16.58, 27.72], [3.08, 14.76, 29.3], [1.59, 17.44, 7.47], [1.59, 19.27, 9.02], [1.59, 17.44, 10.58], [3.18, 16.51, 13.61], [3.18, 18.35, 15.16], [0.0, 16.51, 16.72], [-0.0, 18.35, 19.81], [1.59, 17.43, 21.37], [0.0, 18.35, 22.92], [1.62, 17.39, 26.1], [1.59, 19.32, 27.53], [1.67, 17.62, 29.24], [3.18, 20.19, 7.47], [3.18, 0.01, 9.02], [3.18, 20.19, 10.58], [1.59, 19.26, 13.61], [1.59, 21.1, 15.16], [1.59, 19.26, 16.72], [1.59, 21.1, 19.81], [3.18, 20.18, 21.37], [1.59, 21.1, 22.92], [0.0, 20.12, 25.89], [0.03, 0.04, 27.33], [3.16, 20.36, 28.99], [0.35, 3.91, 42.66], [1.94, 5.49, 42.93], [1.94, 5.49, 40.74], [0.35, 3.92, 40.58], [0.35, 3.91, 38.42], [1.94, 5.48, 38.42], [2.32, 5.49, 36.32], [0.73, 3.9, 36.23], [0.57, 3.99, 33.96], [2.15, 5.48, 34.11], [2.13, 5.57, 31.96], [0.68, 3.89, 31.86], [0.35, 0.77, 42.66], [1.94, 2.34, 42.93], [1.94, 2.34, 40.74], [0.35, 0.77, 40.58], [0.35, 0.77, 38.42], [1.94, 2.34, 38.42], [2.31, 2.32, 36.32], [0.73, 0.77, 36.18], [0.59, 0.77, 33.91], [2.18, 2.38, 34.08], [2.3, 2.23, 31.98], [0.72, 0.75, 31.7], [0.35, 19.64, 42.66], [1.94, 21.21, 42.93], [1.94, 21.21, 40.74], [0.35, 19.64, 40.58], [0.35, 19.64, 38.42], [1.94, 21.21, 38.42], [2.31, 21.24, 36.32], [0.73, 19.66, 36.23], [0.55, 19.53, 33.98], [2.17, 21.17, 34.07], [2.36, 21.27, 31.97], [0.69, 19.64, 31.85], [0.35, 16.49, 42.66], [1.94, 18.07, 42.93], [1.94, 18.07, 40.74], [0.35, 16.5, 40.58], [0.35, 16.49, 38.42], [1.94, 18.06, 38.42], [2.33, 18.07, 36.32], [0.73, 16.49, 36.23], [0.53, 16.55, 33.98], [2.14, 18.05, 34.12], [2.11, 18.0, 31.95], [0.68, 16.46, 31.83], [0.35, 13.35, 42.66], [1.94, 14.92, 42.93], [1.94, 14.92, 40.74], [0.35, 13.35, 40.58], [0.35, 13.35, 38.42], [1.94, 14.92, 38.42], [2.31, 14.92, 36.32], [0.74, 13.35, 36.24], [0.52, 13.27, 34.0], [2.14, 14.91, 34.1], [2.46, 14.91, 31.98], [0.7, 13.36, 31.86], [0.35, 10.2, 42.66], [1.94, 11.78, 42.93], [1.94, 11.78, 40.74], [0.35, 10.21, 40.58], [0.35, 10.2, 38.42], [1.94, 11.77, 38.42], [2.33, 11.78, 36.32], [0.73, 10.19, 36.24], [0.53, 10.27, 34.0], [2.13, 11.76, 34.14], [2.1, 11.8, 31.97], [0.7, 10.22, 31.85], [0.35, 7.06, 42.66], [1.94, 8.63, 42.93], [1.94, 8.63, 40.74], [0.35, 7.06, 40.58], [0.35, 7.06, 38.42], [1.94, 8.63, 38.42], [2.31, 8.62, 36.32], [0.73, 7.06, 36.21], [0.55, 6.99, 33.94], [2.15, 8.62, 34.08], [2.47, 8.66, 31.97], [0.7, 7.11, 31.77]], "relaxed_positions_A": [[1.59, 0.93, 7.47], [1.59, 2.76, 9.02], [1.59, 0.93, 10.58], [3.18, 0.0, 13.61], [3.18, 1.83, 15.16], [0.0, 0.0, 16.72], [0.0, 1.83, 19.81], [1.59, 0.92, 21.37], [0.0, 1.83, 22.92], [1.6, 0.91, 25.74], [1.58, 2.73, 27.32], [1.61, 0.93, 28.85], [3.18, 3.68, 7.47], [3.18, 5.51, 9.02], [3.18, 3.68, 10.58], [1.59, 2.75, 13.61], [1.59, 4.59, 15.16], [1.59, 2.75, 16.72], [1.59, 4.59, 19.81], [3.18, 3.67, 21.37], [1.59, 4.59, 22.92], [-0.01, 3.74, 25.83], [0.02, 5.44, 27.54], [3.15, 3.51, 28.94], [1.59, 6.43, 7.47], [1.59, 8.26, 9.02], [1.59, 6.43, 10.58], [3.18, 5.5, 13.61], [3.18, 7.34, 15.16], [0.0, 5.5, 16.72], [0.0, 7.34, 19.81], [1.59, 6.42, 21.37], [0.0, 7.34, 22.92], [1.6, 6.45, 26.04], [1.54, 8.14, 27.73], [1.63, 6.2, 29.19], [3.18, 9.18, 7.47], [3.18, 11.02, 9.02], [3.18, 9.18, 10.58], [1.59, 8.26, 13.61], [1.59, 10.09, 15.16], [1.59, 8.26, 16.72], [1.59, 10.09, 19.81], [3.18, 9.17, 21.37], [1.59, 10.09, 22.92], [3.14, 9.17, 26.23], [0.05, 10.99, 27.81], [3.09, 9.05, 29.3], [1.59, 11.93, 7.47], [1.59, 13.77, 9.02], [1.59, 11.93, 10.58], [3.18, 11.01, 13.61], [3.18, 12.84, 15.16], [0.0, 11.01, 16.72], [0.0, 12.84, 19.81], [1.59, 11.92, 21.37], [0.0, 12.84, 22.92], [1.64, 11.93, 26.27], [1.56, 13.75, 27.85], [1.69, 11.9, 29.37], [3.18, 14.69, 7.47], [3.18, 16.52, 9.02], [3.18, 14.69, 10.58], [1.59, 13.76, 13.61], [1.59, 15.59, 15.16], [1.59, 13.76, 16.72], [1.59, 15.59, 19.81], [3.18, 14.68, 21.37], [1.59, 15.59, 22.92], [3.15, 14.68, 26.3], [0.03, 16.6, 27.79], [3.09, 14.77, 29.38], [1.59, 17.44, 7.47], [1.59, 19.27, 9.02], [1.59, 17.44, 10.58], [3.18, 16.51, 13.61], [3.18, 18.35, 15.16], [0.0, 16.51, 16.72], [0.0, 18.35, 19.81], [1.59, 17.43, 21.37], [0.0, 18.35, 22.92], [1.62, 17.37, 26.16], [1.59, 19.32, 27.55], [1.66, 17.65, 29.29], [3.18, 20.19, 7.47], [3.18, 0.01, 9.02], [3.18, 20.19, 10.58], [1.59, 19.26, 13.61], [1.59, 21.1, 15.16], [1.59, 19.26, 16.72], [1.59, 21.1, 19.81], [3.18, 20.18, 21.37], [1.59, 21.1, 22.92], [-0.01, 20.1, 25.91], [0.01, 0.02, 27.31], [3.15, 20.37, 29.02], [0.54, 3.77, 42.72], [2.14, 5.34, 42.98], [2.13, 5.34, 40.79], [0.54, 3.77, 40.63], [0.54, 3.76, 38.47], [2.13, 5.34, 38.47], [2.43, 5.6, 36.41], [0.83, 4.0, 36.24], [0.78, 3.96, 34.0], [2.38, 5.46, 34.16], [2.05, 5.62, 31.98], [0.76, 3.96, 31.83], [0.54, 0.62, 42.72], [2.14, 2.2, 42.98], [2.13, 2.2, 40.79], [0.54, 0.63, 40.63], [0.54, 0.62, 38.47], [2.13, 2.19, 38.47], [2.45, 2.43, 36.39], [0.83, 0.86, 36.2], [0.63, 0.8, 33.95], [2.29, 2.39, 34.12], [2.59, 2.34, 31.99], [0.96, 0.81, 31.76], [0.54, 19.49, 42.72], [2.14, 21.07, 42.98], [2.13, 21.07, 40.79], [0.54, 19.5, 40.63], [0.54, 19.49, 38.47], [2.13, 21.06, 38.47], [2.42, 21.35, 36.4], [0.82, 19.76, 36.24], [0.75, 19.57, 34.02], [2.29, 21.2, 34.1], [2.56, 21.31, 31.99], [0.72, 19.7, 31.86], [0.54, 16.35, 42.72], [2.14, 17.92, 42.98], [2.13, 17.92, 40.79], [0.54, 16.35, 40.63], [0.54, 16.34, 38.47], [2.13, 17.92, 38.47], [2.42, 18.21, 36.4], [0.82, 16.6, 36.26], [0.8, 16.48, 34.03], [2.37, 18.03, 34.16], [2.05, 18.09, 31.99], [0.71, 16.51, 31.88], [0.54, 13.2, 42.72], [2.14, 14.78, 42.98], [2.13, 14.78, 40.79], [0.54, 13.21, 40.63], [0.54, 13.2, 38.47], [2.13, 14.77, 38.47], [2.45, 15.02, 36.41], [0.84, 13.42, 36.27], [0.59, 13.41, 34.06], [2.27, 14.96, 34.19], [2.59, 14.88, 32.0], [0.92, 13.36, 31.92], [0.54, 10.06, 42.72], [2.14, 11.63, 42.98], [2.13, 11.63, 40.79], [0.54, 10.06, 40.63], [0.54, 10.05, 38.47], [2.13, 11.63, 38.47], [2.47, 11.83, 36.37], [0.83, 10.27, 36.24], [0.64, 10.2, 34.01], [2.24, 11.81, 34.17], [2.48, 11.81, 32.04], [0.88, 10.31, 31.82], [0.54, 6.91, 42.72], [2.14, 8.49, 42.98], [2.13, 8.49, 40.79], [0.54, 6.92, 40.63], [0.54, 6.91, 38.47], [2.13, 8.48, 38.47], [2.4, 8.74, 36.38], [0.82, 7.15, 36.24], [0.77, 6.97, 34.01], [2.29, 8.59, 34.14], [2.49, 8.84, 32.0], [0.66, 7.21, 31.88]], "largest_force_eV_per_A": 0.075}, "run_times": ["structure search with the learned potential PET-MAD and D3 (180 atoms): 248 s on 16 vCPUs (Intel Xeon).", "r²SCAN+rVV10 potentials and edges of a bulk crystal in our DFT code (3 atoms): 9 s on 16 vCPUs (AMD EPYC).", "HSE06 band edges of a bulk crystal in our DFT code (3 atoms): 17 s on 16 vCPUs (AMD EPYC).", "r²SCAN+rVV10 relaxation of a slab in our DFT code, 4 runs (84 to 180 atoms): 76 to 3,581 s each on 16 vCPUs (AMD EPYC, Intel Xeon).", "r²SCAN+rVV10 single point of a slab in our DFT code (180 atoms): 378 s on 60 vCPUs (AMD EPYC).", "r²SCAN+rVV10 single point of a slab in our DFT code, 2 runs (84 to 96 atoms): 88 to 93 s each on 16 vCPUs (AMD EPYC)."]}